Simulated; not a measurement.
{"material": "P6₃/mmc Hf(0001) on P6₃/mmc LiO(0001)", "family": "metals on semiconductors and insulators", "design": {"substrate": "LiO", "film": "Hf", "fit": 1}, "method": "One abrupt interface between two stoichiometric slabs in vacuum, at 0 K, with the film strained to the substrate. Indices are on the axes of each space group's standard setting. Each crystal was relaxed beforehand in r²SCAN+rVV10 in VASP. The learned potential PET-MAD ranked its faces and endings, and with D3 chose the arrangement, and but for magnetic metals and some other magnets set the film's thinning and inner displacements and each slab's far face, which DFT holds as they are. r²SCAN+rVV10 in our DFT code (PAW, 480 eV, dipole correction) relaxed up to 6 Å on each side of the interface, and the same atoms of each slab alone, for up to three pairs of endings. The values are those of the pair with the highest work of separation less the cost of its two cuts, which is the potential's less what the bare slabs gain in DFT. Band edges are those of the unstrained bulk crystals in HSE06, plus any spin–orbit shift from r²SCAN in VASP, lined up by the atoms' potentials in each slab's middle, and followed to the interface along any field there.", "check_against_measurements": {"summary": "The barriers were compared with published measurements on 249 pairs, whatever face was measured and with a pair's two barriers related by its measured gap, and were 0.45 eV off for electrons and 0.53 for holes (root mean square), with the largest misses on wide gaps. Their differences between two substrates under one metal beat predicting none, though for electrons only narrowly without the gaps of over 5 eV, but those between two metals on one substrate didn't: they were 0.44 eV off against 0.38, though 70% of those measured at 0.2 eV or more had the right sign. The works were compared with those of 62 pairs, mostly from liquid drops on ceramics or glass and then raised by 28% (the median by which the solid metals' calculated surface energies exceed their liquids' measured surface tensions), and were 0.76 J/m² too high on average, most of all on nitrides, SiC and diamond, and their differences were worse than predicting none (1.04 against 0.54 J/m²). The dipole is unchecked. Where two metals' barriers were calculated to differ by 0.65 eV or more, the measured difference was typically a third of that, so a ranking of metals is the calculation's, and may not hold in real contacts. The 25 electron barriers that were calculated at 0.6 eV or less, with 1.5 eV or more for holes, were 0.5 eV too low on average. About a fifth of the library was added after this comparison: most of its magnets, ordered alloys and semimetals, every crystal of over 24 atoms, and those with Pr, Nd or a noble gas. Eleven electron barriers with those metals, seven of them Cr's, were then 0.77 eV off, or 0.43 without Cr on BN, which was 2.2 eV too low. Three more were stopped unfinished.", "properties": {"electron barrier": {"bar": "missed, with an error in a change of substrate of 0.63 eV, against a bar of 0.40 and 1.31 for predicting no change", "least_change_taken_as_resolved": "0.65 eV"}, "hole barrier": {"bar": "missed, with an error in a change of substrate of 0.80 eV, against a bar of 0.40 and 1.71 for predicting no change", "least_change_taken_as_resolved": "0.8 eV"}}, "failed": {"a barrier's change between two metals on one substrate": "an error of 0.44 eV, against a bar of 0.40 and 0.38 for predicting no change", "work of separation": "an error in a change of 1.04 J/m², against a bar of 0.45 and 0.54 for predicting no change"}}, "known_limit": "Against measurements of liquid metals on crystals with a gap, this method's works of separation did worse than predicting no change. They are those of ideal, clean faces, and can be many times the measured ones, above all on diamond, SiC and nitrides.", "warnings": ["Nothing tests how far the two crystals would react in time, or whether this interface could be grown. Other faces, endings or oxygen contents can give very different values."], "caution": "Some of these results are doubtful; see the notes after them.", "substrate": {"formula": "LiO", "space_group": "P6_3/mmc", "lattice_lengths_A": [3.1, 3.1, 7.562], "face": "(0001)", "cells_in_the_ending": 2, "outer_planes_before_relaxing": "Li, O₂ at 1.1 Å, Li₂ at 1.9 Å, O₂ at 2.7 Å", "on_the_relaxed_bare_face": "each element's outermost atom lies at a depth of 0.0 Å for Li and 0.6 Å for O", "hse06_gap_eV": 4.36, "r2scan_rvv10_gap_without_spin_orbit_coupling_eV": 2.72, "spin_orbit_coupling_included": false, "bare_ionisation_energy_eV": 4.12, "bare_electron_affinity_eV": -0.24}, "film": {"formula": "Hf", "space_group": "P6_3/mmc", "lattice_lengths_A": [3.183, 3.183, 5.022], "face": "(0001)", "cells_in_the_ending": 1, "outer_planes_before_relaxing": "Hf, Hf at 2.5 Å", "note": "The lattice lengths are the unstrained crystal's, and the bare levels the strained film's.", "bare_work_function_eV": 4.73}, "fit": "2 cells of Hf(0001) on 2 of LiO(0001), with [11-20] along [2-1-10], in 16.6 Å² and 50 atoms; the film is strained by −2.6% and −2.6% in the plane and +1.0% along its normal", "values": {"electron_barrier_eV": 3.31, "hole_barrier_eV": 1.05, "work_of_separation_J_per_m2": 10.78, "shortest_distance_across_A": 1.98, "interface_dipole_eV": 1.66}, "standard_errors": {}, "definitions": {"electron_barrier_eV": "The substrate's conduction edge less the Fermi level.", "hole_barrier_eV": "The Fermi level less the substrate's valence edge.", "work_of_separation_J_per_m2": "The energy to part the interface into two relaxed slabs, with the film still strained.", "shortest_distance_across_A": "The shortest distance between an atom of the substrate and one of the film.", "interface_dipole_eV": "How far joining raises the film's levels against the substrate's, from where a common vacuum level puts them."}, "search": ["the learned potential PET-MAD, with D3's dispersion, relaxed 32 placings, and has a work of separation of 10.85 J/m² for this one", "LiO(0001) is made neutral by a partly filled outer plane, and ends, before relaxing and in 2 cells of its face, in Li, O₂ at 1.1 Å, Li₂ at 1.9 Å, O₂ at 2.7 Å", "Hf ends, before relaxing and in one cell of its face, in Hf, Hf at 2.5 Å"], "other_endings": [], "bonding": "shortest distance across 1.98 Å (Hf–O, the film's atom first); contacts within 1.17 times their covalent radii and 0.7 Å of both atoms' shortest: Hf–O 36.0 per nm² at 1.98–2.10 Å", "structure": {"cell_A": [[-1.55, 2.685, 0.0], [-4.651, -2.685, 0.0], [0.0, 0.0, 43.2]], "symbols": "Li O O Li Li O O Li Li O O Li Li O O Li Li O O Li Li O O Li Li O O Li Li O O Li Li O O Li Li O O Li Hf Hf Hf Hf Hf Hf Hf Hf Hf Hf", "substrate_atoms": 40, "positions_from_the_learned_potential_A": [[-1.58, 2.66, 6.57], [-3.03, 1.83, 7.3], [-4.69, -0.92, 7.15], [-1.63, 0.85, 8.05], [-3.01, -1.73, 7.83], [-3.08, 1.8, 8.83], [-4.68, -0.91, 8.67], [-6.19, 0.0, 9.85], [-3.11, -0.01, 9.86], [-1.55, 0.9, 10.97], [-3.1, -1.79, 10.97], [-3.1, 1.79, 11.74], [-4.65, -0.9, 11.74], [-1.55, 0.9, 12.51], [-3.1, -1.79, 12.51], [0.0, 0.0, 13.63], [-3.1, -0.0, 13.63], [-3.1, 1.79, 14.75], [-4.65, -0.9, 14.75], [-1.55, 0.9, 15.52], [-3.1, -1.79, 15.52], [-3.1, 1.79, 16.29], [-4.65, -0.9, 16.29], [0.0, 0.0, 17.41], [-3.1, -0.0, 17.41], [-1.55, 0.9, 18.53], [-3.1, -1.79, 18.53], [-3.1, 1.79, 19.3], [-4.65, -0.9, 19.3], [-1.53, 0.89, 20.04], [-4.57, 0.94, 20.03], [-1.98, 2.38, 21.5], [-2.98, 0.07, 21.13], [-3.41, 1.57, 22.55], [-4.91, -1.05, 22.39], [-1.62, 0.78, 23.18], [-4.96, 0.71, 22.02], [-1.41, 0.85, 25.19], [-3.86, -0.57, 25.3], [-3.52, -0.27, 23.37], [-2.37, 0.28, 36.63], [-3.93, 1.17, 34.17], [-2.38, 0.27, 31.59], [-3.97, 1.15, 29.13], [-2.61, 0.15, 26.68], [-5.47, 0.28, 36.63], [-0.83, 1.17, 34.17], [-5.48, 0.27, 31.59], [-0.81, 1.18, 28.92], [-5.75, 0.13, 25.8]], "relaxed_positions_A": [[-1.58, 2.66, 6.57], [-3.03, 1.83, 7.3], [-4.69, -0.92, 7.15], [-1.63, 0.85, 8.05], [-3.01, -1.73, 7.83], [-3.08, 1.8, 8.83], [-4.68, -0.91, 8.67], [-6.19, 0.0, 9.85], [-3.11, -0.01, 9.86], [-1.55, 0.9, 10.97], [-3.1, -1.79, 10.97], [-3.1, 1.79, 11.74], [-4.65, -0.9, 11.74], [-1.55, 0.9, 12.51], [-3.1, -1.79, 12.51], [0.0, 0.0, 13.63], [-3.1, 0.0, 13.63], [-3.1, 1.79, 14.75], [-4.65, -0.9, 14.75], [-1.55, 0.9, 15.52], [-3.1, -1.79, 15.52], [-3.1, 1.79, 16.29], [-4.65, -0.9, 16.29], [0.0, 0.0, 17.41], [-3.1, 0.0, 17.41], [-1.55, 0.9, 18.53], [-3.1, -1.79, 18.53], [-3.1, 1.79, 19.3], [-4.65, -0.9, 19.3], [-1.54, 0.89, 20.05], [-4.57, 0.94, 20.04], [-1.97, 2.41, 21.47], [-2.98, 0.06, 21.09], [-3.39, 1.6, 22.61], [-4.88, -1.04, 22.4], [-1.6, 0.83, 23.2], [-4.94, 0.72, 22.02], [-1.31, 0.94, 25.34], [-3.82, -0.51, 25.28], [-3.5, -0.26, 23.37], [-2.6, 0.19, 36.62], [-4.16, 1.08, 34.17], [-2.61, 0.18, 31.59], [-4.2, 1.06, 29.07], [-2.59, 0.2, 26.67], [-5.7, 0.19, 36.62], [-1.06, 1.08, 34.17], [-5.71, 0.18, 31.59], [-1.02, 1.1, 29.09], [-5.64, 0.23, 25.95]], "largest_force_eV_per_A": 0.044}, "notes_on_the_results": {"warnings": ["LiO's bare levels, and so the dipole, are those of its partly filled plane, and may be far from a real surface's. So may the line-up, where the crystals hardly bond.", "The joined cell has rearranged, moving an atom of O in LiO by 2.4 Å, and another search could end elsewhere.", "The crystals have begun to react or mix, and the values include that. These atoms have lost at least half of their shortest bonds to their own crystal, and are bonded to the other: 2 O of LiO (from O to Hf)."]}, "run_times": ["structure search with the learned potential PET-MAD and D3 (50 atoms): 138 s on 16 vCPUs (AMD EPYC).", "r²SCAN+rVV10 potentials and edges of a bulk crystal in our DFT code (8 atoms): 4 s on 16 vCPUs (AMD EPYC).", "HSE06 band edges of a bulk crystal in our DFT code (8 atoms): 3 s on 16 vCPUs (AMD EPYC).", "r²SCAN+rVV10 relaxation of a slab in our DFT code, 3 runs (10 to 50 atoms): 22 to 148 s each on 16 vCPUs (AMD EPYC).", "r²SCAN+rVV10 single point of a slab in our DFT code, 3 runs (10 to 50 atoms): 12 to 79 s each on 16 vCPUs (AMD EPYC)."]}